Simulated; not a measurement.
{"material": "amorphous Si₈₂Y₁₈ oxynitride with 9% N", "family": "silicate, aluminate and oxynitride glasses", "design": {"Al": 0, "Mg": 0, "Sr": 0, "La": 0, "Y": 18, "Sc": 0, "Ta": 0, "Ti": 0, "nitrogen": 9}, "nominal_atomic_percent": {"Si": 29.0, "Y": 6.37, "O": 58.82, "N": 5.82}, "method": "One small cell of this glass, which a learned potential quenched from the melt. r²SCAN in the DFT code relaxed the atoms without spin, in a cell whose volume the potential had set, and HSE06 was run on the result. A gap lies between a cell's highest filled and lowest empty levels at Γ, so tail and defect states count. The formation energy is from the elements' crystals and O₂ and N₂ molecules, with no correction. The quench is many orders of magnitude faster than any real melt's, and the glass has no hydrogen or pores, so a deposited film may be denser or lighter. This composition may crystallise, unmix or lose nitrogen when it is really melted.", "check_against_measurements": "None of these values has been checked against measurements.", "atoms_in_the_cell": {"N": 4, "O": 47, "Si": 22, "Y": 6}, "shows_crystalline_order": false, "formation_energy_ev_per_atom": -2.905, "r2scan_gap_ev": 3.488, "hse06_gap_ev": 4.357, "relaxation": {"converged": true, "steps": 11, "energy_change_ev": -0.137, "largest_force_left_ev_per_angstrom": 0.062}, "structure_from_the_learned_potential": {"cubic_cell_side_angstrom": 10.406, "positions_angstrom": {"N": [[5.112, 7.578, 2.124], [10.301, 0.12, 6.454], [1.415, 7.432, 9.891], [5.629, 4.385, 6.209]], "O": [[0.683, 9.642, 1.142], [0.116, 7.821, 5.605], [8.371, 9.285, 5.2], [9.769, 5.951, 3.74], [3.118, 5.609, 2.642], [8.158, 2.004, 7.218], [5.995, 3.132, 1.352], [6.201, 7.944, 4.851], [3.12, 3.092, 7.877], [5.12, 0.928, 6.071], [3.567, 7.63, 4.309], [9.939, 2.877, 0.079], [6.854, 3.279, 3.832], [5.789, 5.65, 3.812], [9.411, 2.216, 4.876], [3.116, 2.091, 10.287], [8.065, 10.125, 9.58], [6.051, 5.653, 0.535], [6.522, 8.047, 10.051], [7.69, 7.11, 2.709], [4.223, 8.802, 6.871], [4.26, 3.543, 3.92], [5.121, 3.648, 9.395], [1.655, 3.494, 3.539], [7.167, 8.488, 7.488], [4.053, 7.095, 10.049], [2.796, 6.224, 7.797], [10.27, 5.166, 6.183], [9.993, 5.393, 9.663], [8.133, 1.82, 2.042], [4.254, 0.553, 8.49], [7.651, 3.993, 9.789], [0.279, 1.37, 2.244], [8.199, 6.714, 5.797], [2.395, 7.959, 1.93], [2.766, 5.165, 5.269], [9.064, 7.76, 9.175], [2.647, 0.542, 6.33], [0.557, 2.344, 7.056], [3.027, 9.74, 0.069], [0.134, 9.629, 3.771], [9.821, 7.155, 1.235], [1.575, 0.523, 8.725], [5.653, 1.071, 2.961], [2.515, 0.177, 3.044], [2.705, 4.795, 9.918], [8.89, 4.801, 1.609]], "Si": [[3.509, 7.217, 2.787], [2.867, 4.494, 3.798], [10.169, 6.975, 10.04], [7.462, 8.158, 5.915], [2.74, 6.389, 9.402], [1.912, 8.676, 0.597], [5.711, 4.214, 4.574], [0.993, 0.006, 2.646], [4.129, 10.367, 6.945], [3.461, 3.434, 9.398], [9.732, 6.398, 5.365], [9.024, 6.308, 2.332], [7.686, 8.662, 9.067], [10.004, 9.347, 5.262], [1.26, 0.83, 7.155], [5.448, 7.163, 0.476], [9.146, 4.236, 0.015], [6.667, 2.227, 2.557], [6.204, 7.139, 3.375], [6.207, 4.125, 0.134], [3.005, 0.639, 9.549], [9.472, 1.723, 6.371]], "Y": [[9.92, 3.145, 3.125], [6.073, 2.617, 7.335], [3.936, 1.249, 4.112], [9.357, 0.873, 0.475], [1.654, 4.432, 6.957], [4.252, 6.751, 6.1]]}}, "structure_relaxed_by_dft": {"cubic_cell_side_angstrom": 10.406, "positions_angstrom": {"N": [[5.092, 7.535, 2.132], [10.357, 0.07, 6.457], [1.392, 7.415, 9.925], [5.719, 4.247, 6.258]], "O": [[0.684, 9.656, 1.139], [0.136, 7.777, 5.531], [8.417, 9.302, 5.196], [9.766, 5.909, 3.695], [3.101, 5.601, 2.695], [8.231, 1.923, 7.283], [5.922, 3.202, 1.361], [6.205, 8.027, 4.842], [3.052, 3.102, 7.928], [5.175, 0.866, 6.097], [3.547, 7.684, 4.317], [9.978, 2.887, 10.321], [6.9, 3.406, 3.766], [5.639, 5.724, 4.026], [9.352, 2.116, 4.867], [3.137, 2.08, 10.33], [8.022, 10.163, 9.552], [6.048, 5.676, 0.454], [6.503, 8.07, 10.034], [7.623, 6.979, 2.731], [4.215, 8.785, 6.947], [4.276, 3.512, 3.951], [5.101, 3.636, 9.378], [1.637, 3.5, 3.667], [7.169, 8.507, 7.458], [4.034, 7.115, 10.045], [2.762, 6.193, 7.826], [10.237, 5.137, 6.124], [9.926, 5.42, 9.624], [8.14, 1.958, 1.96], [4.276, 0.564, 8.506], [7.626, 3.935, 9.789], [0.247, 1.397, 2.214], [8.187, 6.733, 5.744], [2.39, 7.962, 1.942], [2.834, 5.184, 5.301], [9.065, 7.819, 9.152], [2.696, 0.537, 6.332], [0.578, 2.323, 6.992], [3.027, 9.731, 0.066], [0.176, 9.658, 3.766], [9.725, 7.167, 1.214], [1.605, 0.548, 8.72], [5.736, 1.126, 2.96], [2.523, 0.249, 3.001], [2.732, 4.798, 9.996], [8.91, 4.762, 1.568]], "Si": [[3.494, 7.201, 2.813], [2.886, 4.47, 3.844], [10.124, 6.99, 10.033], [7.482, 8.191, 5.886], [2.727, 6.37, 9.427], [1.906, 8.679, 0.608], [5.732, 4.192, 4.629], [1.001, 0.055, 2.633], [4.161, 10.352, 6.973], [3.439, 3.427, 9.427], [9.716, 6.377, 5.321], [8.989, 6.253, 2.308], [7.668, 8.696, 9.047], [10.051, 9.318, 5.247], [1.305, 0.824, 7.14], [5.44, 7.18, 0.466], [9.136, 4.211, 10.374], [6.68, 2.327, 2.525], [6.163, 7.128, 3.419], [6.178, 4.134, 0.106], [3.023, 0.647, 9.553], [9.497, 1.654, 6.369]], "Y": [[9.907, 3.15, 3.196], [6.148, 2.532, 7.394], [4.015, 1.211, 4.111], [9.334, 0.921, 0.437], [1.645, 4.418, 6.913], [4.236, 6.775, 6.102]]}}, "run_times": ["a learned potential's quench at 7 K/ps in LAMMPS, 4 melts to a run, 4 runs (399 to 401 atoms): 3,990 to 5,151 s each on 4 vCPUs (AMD EPYC).", "a learned potential's quench of 6 small cells in LAMMPS (82 atoms): 222 s on 4 vCPUs (AMD EPYC).", "r²SCAN relaxation, 6 runs (79 to 82 atoms): 44 to 104 s each on 16 vCPUs (Intel Xeon).", "r²SCAN single point, 6 runs (79 to 82 atoms): 8 to 15 s each on 16 vCPUs (Intel Xeon).", "HSE06 single point, 6 runs (79 to 82 atoms): 17 to 31 s each on 16 vCPUs (Intel Xeon)."]}